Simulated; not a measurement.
{"formula": "ScCm2NbO7", "space_group": "Imma", "property": "Bader charges", "method": {"name": "r²SCAN, with Bader's analysis of the density", "program": "our DFT code", "known_error": "In our tests on over 100 crystals, our DFT code's and VASP's mean charges of an element differed by 0.01 e in the median, and by about 0.3 e at most, in perchlorates, where our DFT code's match a calculation with all the electrons."}, "notes": ["Sites are numbered by element in the order of the structure's list, and are given only where an element's atoms differ by 0.05 e or more.", "A Bader charge is not an oxidation state: in a salt it's usually smaller, and in an alloy it also counts how the atoms share the space.", "Our own script averages the atoms' charges, and gives any maximum of the density on a bond between two like atoms of a non-metal or metalloid to those atoms.", "The values leave out spin–orbit coupling.", "The remaining notes are on the crystal's structure and ground state.", "Nearly all the compounds of Cm from which the hull is built are copies of like elements' compounds, so a missing competing phase is likelier than usual.", "The gap in r²SCAN is typically 20 to 30% too narrow, by our tests.", "With spin–orbit coupling a gap in r²SCAN is usually too narrow, so it needn't be nearer the real one than the gap without.", "r²SCAN can choose the wrong magnetic order, or give one to a crystal that really has none."], "values": {"mean_charges_e": {"Sc": 2.13, "Cm": 2.15, "Nb": 2.91, "O": -1.33}, "charges_of_unlike_sites_e": {"O1": -1.38, "O2": -1.31, "O3": -1.35, "O4": -1.32}, "mean_basin_volumes_Å3": {"Sc": 8.5, "Cm": 16.9, "Nb": 8.9, "O": 13.5}}, "structure": {"cell": {"a": 7.392, "b": 7.51, "c": 10.52}, "sites": [["Sc", "4c", 0.25, 0.25, 0.25], ["Cm", "4a", 0, 0, 0], ["Cm", "4d", 0.25, 0.25, 0.75], ["Nb", "4b", 0, 0, 0.5], ["O", "4e", 0, 0.25, 0.1556], ["O", "4e", 0, 0.25, 0.5667], ["O", "4e", 0, 0.25, 0.8721], ["O", "16j", 0.1971, 0.0342, 0.3753]], "relaxed_in": "r²SCAN", "starting_structure": "a guess, made by putting other elements into another crystal's structure, with its cell estimated from like compounds, by learned potentials and a fit to DFT's volumes"}, "ground_state": {"method": "r²SCAN", "program": "our DFT code", "energy_above_hull_meV_per_atom": 32, "magnetic_order": "antiferromagnetic"}, "run_times": {"this_property": ["Our DFT code, r²SCAN single point with Bader charges (22 atoms, 5×5×5 k-mesh, spin-polarised): 82 s on 16 vCPUs (Intel Xeon)."]}}